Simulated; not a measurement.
{"series": "Responses to fields and strains: ZnS with 8 X on cation sites, in a cell of 48 formula units, stress-free", "what_changes": "the element X", "about": "These values are gathered from the members' own records, and the series may have further members that aren't given here. A pair of members is compared in the methods that have both. The methods disagree on it if two put it in opposite orders, each by more than any stated margin, and it's otherwise too close to tell if one is within that margin. Signs are counted likewise. A percentage is null where the mean size is within the margin. Agreement between methods doesn't show that they're right.", "quantities": [{"quantity": "the wurtzite phase's static permittivity along c", "methods_and_checks": ["DFT, for one domain at 0 K, from structures that the learned potential PET-MAD proposed. Each functional has its own relaxations. This quantity wasn't checked against measurements in BeO or ZnS."], "members": [{"member": "Mg", "r²SCAN+rVV10": 8.32, "r²SCAN": 8.42, "PBEsol": 8.88, "LDA": 8.68, "HSE06": 8.32}, {"member": "Ca", "r²SCAN+rVV10": 9.58, "r²SCAN": 9.48, "PBEsol": 10.04, "LDA": 10.14, "HSE06": 9.15}, {"member": "Cd", "r²SCAN+rVV10": 8.82, "r²SCAN": 8.96, "PBEsol": 9.43, "LDA": 9.21, "HSE06": 8.78}], "agreement": {"margin": 0.05, "all methods": {"on_each_member's_sign": {"agree": 3, "disagree": 0}, "on_each_pair's_order": {"agree": 3, "disagree": 0}}, "r²SCAN against r²SCAN+rVV10": {"on_each_member's_sign": {"agree": 3, "disagree": 0}, "on_each_pair's_order": {"agree": 3, "disagree": 0}, "mean_difference": 0.0467, "mean_absolute_difference_as_percent_of_the_mean_size": 1.3, "mean_absolute_difference_in_changes_between_members_as_percent_of_their_mean_size": 19.0}, "PBEsol against r²SCAN+rVV10": {"on_each_member's_sign": {"agree": 3, "disagree": 0}, "on_each_pair's_order": {"agree": 3, "disagree": 0}, "mean_difference": 0.543, "mean_absolute_difference_as_percent_of_the_mean_size": 6.1, "mean_absolute_difference_in_changes_between_members_as_percent_of_their_mean_size": 11.9}, "LDA against r²SCAN+rVV10": {"on_each_member's_sign": {"agree": 3, "disagree": 0}, "on_each_pair's_order": {"agree": 3, "disagree": 0}, "mean_difference": 0.437, "mean_absolute_difference_as_percent_of_the_mean_size": 4.9, "mean_absolute_difference_in_changes_between_members_as_percent_of_their_mean_size": 15.9}, "HSE06 against r²SCAN+rVV10": {"on_each_member's_sign": {"agree": 3, "disagree": 0}, "on_each_pair's_order": {"agree": 3, "disagree": 0}, "mean_difference": -0.157, "mean_absolute_difference_as_percent_of_the_mean_size": 1.8, "mean_absolute_difference_in_changes_between_members_as_percent_of_their_mean_size": 34.1}}}, {"quantity": "the wurtzite phase's e33, in C/m²", "methods_and_checks": ["DFT, for one domain at 0 K, from structures that the learned potential PET-MAD proposed. Each functional has its own relaxations. This quantity wasn't checked against measurements in BeO or ZnS."], "members": [{"member": "Mg", "r²SCAN+rVV10": 0.29, "r²SCAN": 0.25, "PBEsol": 0.27, "LDA": 0.29, "HSE06": 0.24}, {"member": "Ca", "r²SCAN+rVV10": 0.85, "r²SCAN": 0.72, "PBEsol": 0.74, "LDA": 0.9, "HSE06": 0.61}, {"member": "Cd", "r²SCAN+rVV10": 0.28, "r²SCAN": 0.23, "PBEsol": 0.23, "LDA": 0.25, "HSE06": 0.21}], "agreement": {"margin": 0.015, "all methods": {"on_each_member's_sign": {"agree": 3, "disagree": 0}, "on_each_pair's_order": {"agree": 2, "disagree": 0, "too_close_to_tell": 1}}, "r²SCAN against r²SCAN+rVV10": {"on_each_member's_sign": {"agree": 3, "disagree": 0}, "on_each_pair's_order": {"agree": 2, "disagree": 0, "too_close_to_tell": 1}, "mean_difference": -0.0733, "mean_absolute_difference_as_percent_of_the_mean_size": 15.5, "mean_absolute_difference_in_changes_between_members_as_percent_of_their_mean_size": 15.8}, "PBEsol against r²SCAN+rVV10": {"on_each_member's_sign": {"agree": 3, "disagree": 0}, "on_each_pair's_order": {"agree": 2, "disagree": 0, "too_close_to_tell": 1}, "mean_difference": -0.06, "mean_absolute_difference_as_percent_of_the_mean_size": 12.7, "mean_absolute_difference_in_changes_between_members_as_percent_of_their_mean_size": 15.8}, "LDA against r²SCAN+rVV10": {"on_each_member's_sign": {"agree": 3, "disagree": 0}, "on_each_pair's_order": {"agree": 2, "disagree": 0, "too_close_to_tell": 1}, "mean_difference": 0.00667, "mean_absolute_difference_as_percent_of_the_mean_size": 5.6, "mean_absolute_difference_in_changes_between_members_as_percent_of_their_mean_size": 14.0}, "HSE06 against r²SCAN+rVV10": {"on_each_member's_sign": {"agree": 3, "disagree": 0}, "on_each_pair's_order": {"agree": 2, "disagree": 0, "too_close_to_tell": 1}, "mean_difference": -0.12, "mean_absolute_difference_as_percent_of_the_mean_size": 25.4, "mean_absolute_difference_in_changes_between_members_as_percent_of_their_mean_size": 33.3}}}, {"quantity": "the wurtzite phase's d33 with its plane clamped, in pm/V", "methods_and_checks": ["DFT, for one domain at 0 K, from structures that the learned potential PET-MAD proposed. Each functional has its own relaxations. This quantity wasn't checked against measurements in BeO or ZnS."], "members": [{"member": "Mg", "r²SCAN+rVV10": 2.1, "r²SCAN": 1.81, "PBEsol": 2.0, "LDA": 2.01, "HSE06": 1.84}, {"member": "Ca", "note": "Its own record lists a doubt. The wurtzite phase's softest strain has a modulus of 17 GPa in r²SCAN+rVV10, 20 GPa in r²SCAN, 18 GPa in PBEsol, 16 GPa in LDA and 22 GPa in HSE06, so the constants d that involve it are uncertain.", "r²SCAN+rVV10": 10.34, "r²SCAN": 8.03, "PBEsol": 8.76, "LDA": 11.19, "HSE06": 6.68}, {"member": "Cd", "r²SCAN+rVV10": 1.97, "r²SCAN": 1.64, "PBEsol": 1.65, "LDA": 1.66, "HSE06": 1.56}], "agreement": {"margin": 0.05, "all methods": {"on_each_member's_sign": {"agree": 3, "disagree": 0}, "on_each_pair's_order": {"agree": 3, "disagree": 0}}, "r²SCAN against r²SCAN+rVV10": {"on_each_member's_sign": {"agree": 3, "disagree": 0}, "on_each_pair's_order": {"agree": 3, "disagree": 0}, "mean_difference": -0.977, "mean_absolute_difference_as_percent_of_the_mean_size": 20.3, "mean_absolute_difference_in_changes_between_members_as_percent_of_their_mean_size": 24.1}, "PBEsol against r²SCAN+rVV10": {"on_each_member's_sign": {"agree": 3, "disagree": 0}, "on_each_pair's_order": {"agree": 3, "disagree": 0}, "mean_difference": -0.667, "mean_absolute_difference_as_percent_of_the_mean_size": 13.9, "mean_absolute_difference_in_changes_between_members_as_percent_of_their_mean_size": 17.7}, "LDA against r²SCAN+rVV10": {"on_each_member's_sign": {"agree": 3, "disagree": 0}, "on_each_pair's_order": {"agree": 3, "disagree": 0}, "mean_difference": 0.15, "mean_absolute_difference_as_percent_of_the_mean_size": 8.7, "mean_absolute_difference_in_changes_between_members_as_percent_of_their_mean_size": 13.9}, "HSE06 against r²SCAN+rVV10": {"on_each_member's_sign": {"agree": 3, "disagree": 0}, "on_each_pair's_order": {"agree": 3, "disagree": 0}, "mean_difference": -1.44, "mean_absolute_difference_as_percent_of_the_mean_size": 30.0, "mean_absolute_difference_in_changes_between_members_as_percent_of_their_mean_size": 40.6}}}, {"quantity": "the wurtzite phase's thickness coupling kt², in %", "methods_and_checks": ["DFT, for one domain at 0 K, from structures that the learned potential PET-MAD proposed. Each functional has its own relaxations. This quantity wasn't checked against measurements in BeO or ZnS."], "members": [{"member": "Mg", "r²SCAN+rVV10": 0.8, "r²SCAN": 0.6, "PBEsol": 0.7, "LDA": 0.8, "HSE06": 0.6}, {"member": "Ca", "r²SCAN+rVV10": 9.4, "r²SCAN": 6.4, "PBEsol": 6.8, "LDA": 10.1, "HSE06": 4.8}, {"member": "Cd", "r²SCAN+rVV10": 0.7, "r²SCAN": 0.5, "PBEsol": 0.4, "LDA": 0.5, "HSE06": 0.4}], "agreement": {"margin": 0.15, "all methods": {"on_each_member's_sign": {"agree": 3, "disagree": 0}, "on_each_pair's_order": {"agree": 2, "disagree": 0, "too_close_to_tell": 1}}, "r²SCAN against r²SCAN+rVV10": {"on_each_member's_sign": {"agree": 3, "disagree": 0}, "on_each_pair's_order": {"agree": 2, "disagree": 0, "too_close_to_tell": 1}, "mean_difference": -1.13, "mean_absolute_difference_as_percent_of_the_mean_size": 31.2, "mean_absolute_difference_in_changes_between_members_as_percent_of_their_mean_size": 32.2}, "PBEsol against r²SCAN+rVV10": {"on_each_member's_sign": {"agree": 3, "disagree": 0}, "on_each_pair's_order": {"agree": 2, "disagree": 0, "too_close_to_tell": 1}, "mean_difference": -1.0, "mean_absolute_difference_as_percent_of_the_mean_size": 27.5, "mean_absolute_difference_in_changes_between_members_as_percent_of_their_mean_size": 28.7}, "LDA against r²SCAN+rVV10": {"on_each_member's_sign": {"agree": 3, "disagree": 0}, "on_each_pair's_order": {"agree": 2, "disagree": 0, "too_close_to_tell": 1}, "mean_difference": 0.167, "mean_absolute_difference_as_percent_of_the_mean_size": 8.3, "mean_absolute_difference_in_changes_between_members_as_percent_of_their_mean_size": 10.3}, "HSE06 against r²SCAN+rVV10": {"on_each_member's_sign": {"agree": 3, "disagree": 0}, "on_each_pair's_order": {"agree": 2, "disagree": 0, "too_close_to_tell": 1}, "mean_difference": -1.7, "mean_absolute_difference_as_percent_of_the_mean_size": 46.8, "mean_absolute_difference_in_changes_between_members_as_percent_of_their_mean_size": 50.6}}}, {"quantity": "the wurtzite phase's C33, in GPa", "methods_and_checks": ["DFT, for one domain at 0 K, from structures that the learned potential PET-MAD proposed. Each functional has its own relaxations. This quantity wasn't checked against measurements in BeO or ZnS."], "members": [{"member": "Mg", "r²SCAN+rVV10": 141.0, "r²SCAN": 138.0, "PBEsol": 134.0, "LDA": 146.0, "HSE06": 131.0}, {"member": "Ca", "r²SCAN+rVV10": 83.0, "r²SCAN": 89.0, "PBEsol": 85.0, "LDA": 80.0, "HSE06": 92.0}, {"member": "Cd", "r²SCAN+rVV10": 141.0, "r²SCAN": 138.0, "PBEsol": 137.0, "LDA": 150.0, "HSE06": 132.0}], "agreement": {"margin": 1.5, "all methods": {"on_each_member's_sign": {"agree": 3, "disagree": 0}, "on_each_pair's_order": {"agree": 2, "disagree": 0, "too_close_to_tell": 1}}, "r²SCAN against r²SCAN+rVV10": {"on_each_member's_sign": {"agree": 3, "disagree": 0}, "on_each_pair's_order": {"agree": 2, "disagree": 0, "too_close_to_tell": 1}, "mean_difference": 0.0, "mean_absolute_difference_as_percent_of_the_mean_size": 3.3, "mean_absolute_difference_in_changes_between_members_as_percent_of_their_mean_size": 15.5}, "PBEsol against r²SCAN+rVV10": {"on_each_member's_sign": {"agree": 3, "disagree": 0}, "on_each_pair's_order": {"agree": 2, "disagree": 0, "too_close_to_tell": 1}, "mean_difference": -3.0, "mean_absolute_difference_as_percent_of_the_mean_size": 3.6, "mean_absolute_difference_in_changes_between_members_as_percent_of_their_mean_size": 15.5}, "LDA against r²SCAN+rVV10": {"on_each_member's_sign": {"agree": 3, "disagree": 0}, "on_each_pair's_order": {"agree": 2, "disagree": 0, "too_close_to_tell": 1}, "mean_difference": 3.67, "mean_absolute_difference_as_percent_of_the_mean_size": 4.7, "mean_absolute_difference_in_changes_between_members_as_percent_of_their_mean_size": 20.7}, "HSE06 against r²SCAN+rVV10": {"on_each_member's_sign": {"agree": 3, "disagree": 0}, "on_each_pair's_order": {"agree": 2, "disagree": 0, "too_close_to_tell": 1}, "mean_difference": -3.33, "mean_absolute_difference_as_percent_of_the_mean_size": 7.7, "mean_absolute_difference_in_changes_between_members_as_percent_of_their_mean_size": 32.8}}}]}